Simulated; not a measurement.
{"title": "Diffusion of Cr through V₂AlC, as an interstitial", "series": ["Cr in conducting carbides, between the sites", "Guests in V₂AlC, between the sites"], "method": "Plane-wave PAW DFT in our DFT code, in a neutral periodic cell of the ideal crystal, of fixed size, at 0 K, with no zero-point energy or spin–orbit coupling. The learned potential PET-OMat-S 1.0 proposed starting structures, and gives none of the values. r²SCAN relaxed them with quicker settings: a 2×2×2 k-mesh, a smearing of 0.2 eV, coarser grids, larger cores for a host's late metals, and plane waves that fade out around 390 eV. r²SCAN's energies are single points at those structures, on a 6×6×5 mesh (interpolated from a coarser one) with that cutoff at 510 eV and a search for lower electronic and magnetic states, and are extrapolated from a smearing of 0.1 eV to none. PBEsol, RPBE and optB86b-vdW gave single points on the coarse mesh, with spin only where r²SCAN has moments and with those structures stretched to each one's own lattice, and take r²SCAN's correction for the mesh.", "search": "The potential found 21 forms and tried 67 paths between them. r²SCAN then made 22 relaxations, screened the saddles that could matter by single points, and made 9 climbing-image elastic bands, from bent starts. No saddle's vibrations were calculated. The search lets the guest push out a host atom that stays near, but adds no other defect to the ideal crystal. This is diffusion through the perfect lattice, while in a real film grain boundaries are often much faster.", "definitions": "The migration barrier is the highest saddle of the lowest path found on which the guest can travel without end, over the defect's lowest form. The highest saddle over the guest's own element is the solution energy plus the barrier. The guest comes from body-centred cubic Cr, begun antiferromagnetic, whose atoms' moments, in μB, are 2.5 in r²SCAN, 0.0 in PBEsol, 1.4 in RPBE and 0.8 in optB86b-vdW. The host's formation energy takes its carbon from diamond. A relaxation volume is by how much the defect would swell the crystal at a fixed shape (which the bulk modulus also assumes), and directions are on the conventional cell's three axes.", "known_errors": "Interstitials' barriers in compounds haven't been checked against measurements. In tests, a final mesh 1.6 times as dense moved 9 barriers by 0.01 eV on average (0.4% of their size, and 0.03 eV at most), and 21 vacancies' formation energies by 0.03 eV on average (1.4% of their size, and 0.13 eV at most). Cells of twice the size moved 14 barriers by 0.09 eV on average (3.0% of their size, and 0.39 eV at most), and 12 vacancies' formation energies by 0.07 eV on average (2.3% of their size, and 0.29 eV at most). VASP in our DFT code's place moved 7 barriers by 0.01 eV on average (0.3% of their size, and 0.02 eV at most), and 4 vacancies' formation energies by 0.01 eV on average (0.3% of their size, and 0.02 eV at most). The search can miss a lower path or form. Of 53 routes that a test searched again, twice as hard and with other potentials, 4 ended with a saddle or a resting form over 0.1 eV lower, and 2 with one that much higher, by up to 23% of the barrier. ", "host": {"name": "V₂AlC", "structure": "layered MAX phase", "space_group": "P6_3/mmc (194)", "r²SCAN lattice constants, Å": [2.886, 2.886, 13.119], "r²SCAN bulk modulus, GPa": 185, "supercell": "128 sites, at least 11.54 Å from their images", "formation energy, eV per atom": {"r²SCAN": -0.62, "PBEsol": -0.58, "RPBE": -0.56, "optB86b-vdW": -0.57}}, "values": {"migration barrier, eV": {"r²SCAN": 0.48, "PBEsol": 0.46, "RPBE": 0.45, "optB86b-vdW": 0.46}, "solution energy, eV": {"r²SCAN": 4.2, "PBEsol": 4.06, "RPBE": 3.84, "optB86b-vdW": 3.85}, "highest saddle over the guest's own element, eV": {"r²SCAN": 4.69, "PBEsol": 4.52, "RPBE": 4.29, "optB86b-vdW": 4.31}, "directions": "That barrier is for travel within the (0 0 1) plane or any equivalent.", "migration barrier in all three dimensions (an upper bound), eV": {"r²SCAN": 4.59, "PBEsol": 4.35, "RPBE": 4.21, "optB86b-vdW": 4.33}, "agreement": "r²SCAN, PBEsol, RPBE and optB86b-vdW put the migration barrier from 0.45 to 0.48 eV, a spread of 6% of r²SCAN's value."}, "rates": {"about": "Each is log₁₀ of a rate in s⁻¹, as ν exp(−E/kT) with that functional's energy. ν is 4.8 THz, the frequency in a sine-shaped well of the limiting hop's r²SCAN height, length and mass. That leaves out the entropy and the number of equivalent hops, which can add two or more decades, and an error of 0.1 eV is 0.75 decades at 400 °C.", "one interstitial's passages over the highest saddle": {"100 °C": {"r²SCAN": 6.2, "PBEsol": 6.5, "RPBE": 6.6, "optB86b-vdW": 6.4}, "400 °C": {"r²SCAN": 9.1, "PBEsol": 9.2, "RPBE": 9.3, "optB86b-vdW": 9.2}, "800 °C": {"r²SCAN": 10.4, "PBEsol": 10.5, "RPBE": 10.6, "optB86b-vdW": 10.5}}}, "the lowest form, in r²SCAN": {"form": "The guest lies off the sites, 0.9 Å from the nearest. Empty or shared site: Al (0.9 Å from the guest). An atom of Al lies off the sites, 2.19 Å from the guest.", "guest's nearest atoms' distances, Å": {"Al": [2.19, 2.29, 2.5, 2.65], "V": [2.46, 2.46, 2.73, 2.73]}, "guest's moment, μB": 1.33, "relaxation volume, Å³": 13.8, "guest's moment in the other methods, μB": {"PBEsol": 0.0, "RPBE": 0.44, "optB86b-vdW": 0.0}, "atoms around the guest (x y z from it, Å)": "Al 1.44 -1.65 0.00; Al -1.37 1.83 0.00; V -1.19 0.00 2.15; V -1.20 0.00 -2.15; Al 1.82 1.72 0.00; Al -2.52 -0.82 0.00; V 1.72 -0.02 2.12; V 1.72 -0.02 -2.12; V 0.26 2.44 2.12; V 0.26 2.44 -2.12; V 0.27 -2.54 -2.14; V 0.27 -2.54 2.14; C 0.27 0.80 3.28; C 0.27 0.80 -3.28"}, "the highest saddle, in r²SCAN": {"on a hop in which": "an atom of Al moves 1.23 Å and the guest moves 1.05 Å", "guest's nearest atoms' distances, Å": {"Al": [2.2, 2.22, 2.32], "V": [2.36, 2.47, 2.65, 2.82]}, "guest's moment, μB": 1.89, "relaxation volume, Å³": 15.6, "guest's moment in the other methods, μB": {"PBEsol": 0.0, "RPBE": 0.52, "optB86b-vdW": 0.0}, "atoms around the guest (x y z from it, Å)": "Al -2.10 -0.47 0.43; Al 2.04 -0.80 0.38; Al 0.24 2.28 0.35; V 0.20 -1.43 -1.87; V -1.27 1.10 -1.82; V 1.62 1.08 -1.81; V 0.18 -1.39 2.44; V -1.26 1.09 2.44; Al 0.13 -2.95 0.31; C 0.18 0.25 -2.97; V 1.61 1.07 2.44; Al -2.73 2.07 0.32"}, "path": {"about": "Energies here are r²SCAN's with the quicker settings, over form A, which is the lowest with the final ones. These hops can be repeated without end, and each round advances the guest by 2.89 Å along [1 1 0] on average.", "forms": {"A": {"energy, eV": 0.0, "form": "The guest lies off the sites, 0.9 Å from the nearest. Empty or shared site: Al (0.9 Å from the guest). An atom of Al lies off the sites, 2.19 Å from the guest."}, "B": {"energy, eV": 0.13, "form": "The guest lies off the sites, 1.78 Å from the nearest."}}, "hops": [{"from": "A", "to": "B", "in which": "an atom of Al moves 1.23 Å and the guest moves 1.05 Å", "top, eV": 0.51}, {"from": "B", "to": "A", "in which": "an atom of Al moves 1.23 Å and the guest moves 1.05 Å", "top, eV": 0.51}, {"from": "A", "to": "A", "in which": "the guest moves 1.23 Å", "top, eV": 0.16}]}, "run_times": ["r²SCAN relaxation of the perfect supercell, in our DFT code (128 atoms): 65 s on 16 vCPUs (AMD EPYC).", "r²SCAN single points at the full cutoff, on the fine mesh with a search for lower electronic states, and on the coarse mesh, in our DFT code (128 atoms): 933 s on 32 vCPUs (AMD EPYC).", "single points in PBEsol, RPBE, optB86b-vdW, in our DFT code (128 atoms): 156 s on 8 vCPUs (AMD EPYC).", "relaxations of a reference crystal or molecule in each functional, in our DFT code, 10 runs (1 to 8 atoms): 5 to 65 s each on 8 vCPUs (AMD EPYC, Intel Xeon).", "a search for forms and paths with the learned potential PET-OMat-S 1.0, which only proposes structures (129 atoms): 2,721 s on 8 vCPUs (AMD EPYC).", "a stretch of the search for the lowest path, which is many r²SCAN relaxations and elastic bands, in our DFT code (129 atoms): 1,105 s on one H100.", "r²SCAN single points at the full cutoff, on the fine mesh with a search for lower electronic states, and on the coarse mesh, in our DFT code, 3 runs (129 atoms): 39 to 44 s each on one H100.", "single points in PBEsol, RPBE, optB86b-vdW, in our DFT code (129 atoms): 85 s on one H100."]}